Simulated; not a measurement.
{"formula": "Tl4Ra3O9", "space_group": "R32", "property": "band gap", "method": {"name": "HSE06, without phonons or spin–orbit coupling, but for the values that name the coupling", "program": "dft", "known_error": "In our tests on 27 semiconductors to which it gave under 1 eV, HSE06 missed the measured gap by 0.2 eV on average."}, "notes": ["The change that spin–orbit coupling makes to the gap is from HSE06 made self-consistent with it.", "Coordinates of k are in the reciprocal axes of the conventional cell.", "The remaining notes are on the crystal's structure and ground state.", "Nearly all the compounds of Ra from which the hull is built are copies of like elements' compounds, so a missing competing phase is likelier than usual."], "values": {"band_gap_eV": 0.58, "gap_type": "direct", "valence_top_at": "Γ", "conduction_bottom_at": "Γ", "least_direct_gap_eV": 0.58, "band_gap_with_spin_orbit_eV": 0.55, "least_direct_gap_with_spin_orbit_eV": 0.55}, "structure": {"cell": {"a": 6.142, "c": 25.575}, "sites": [["Tl", "6c", 0, 0, 0.1598], ["Tl", "6c", 0, 0, 0.2822], ["Ra", "3a", 0, 0, 0], ["Ra", "6c", 0, 0, 0.4196], ["O", "9d", 0.4507, 0, 0], ["O", "18f", 0.0124, 0.5492, 0.4431]], "relaxed_in": "r²SCAN", "starting_structure": "a guess, made by putting other elements into another crystal's structure, with its cell estimated from like compounds, by learned potentials and a fit to DFT's volumes"}, "ground_state": {"method": "r²SCAN", "program": "dft", "energy_above_hull_meV_per_atom": 38, "band_gap_eV": 0.07, "band_gap_with_spin_orbit_eV": 0.0, "magnetic_order": "none"}, "notes_on_the_results": {"notes": ["The valence bands are as high at the zone-boundary point k = (0, 0.5, 1), to within 0.01 eV.", "The remaining notes are on the crystal's structure and ground state.", "Spin–orbit coupling takes the ground state's density of states at the Fermi level from 0.00 to 0.08 per eV per atom."]}, "run_times": {"this_property": ["HSE06 single point with band energies, 2 runs (16 atoms, 49 k-points): 39 s (bands at 4 k-points) and 58 s (bands at 3 k-points) on 32 vCPUs (Intel Xeon).", "HSE06+SOC single point with band energies, 2 runs (16 atoms, 49 k-points): 2.2 h (bands at 2 k-points) and 2.3 h (bands at 3 k-points) on 16 vCPUs (Intel Xeon).", "Together these used 72 vCPU-hours."]}}